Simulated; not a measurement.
{"subject": "Diffusion of Si along the coincidence interface of Ru(0001) with Si-terminated 3C-SiC(111)", "series": ["Solutes and the host's own atoms diffusing along the coincidence interface of Ru(0001) with Si-terminated 3C-SiC(111), in which the moving element changes", "Diffusion of Si along interfaces of Ru (hcp), in which the liner or cap changes"], "method": "Plane-wave PAW r²SCAN, at a cutoff of 450 eV, with no spin–orbit coupling, zero-point energy, tunnelling or entropy. The periodic cell has 156 sites and one defect, 9.4 Å from its images. Its size is fixed, as are the atoms at its second interface, 14.8 Å away through the Ru and 10.3 Å on the other side. The perfect crystal's cell has 96 sites, and meshes that are about as dense. A learned potential proposed the defect's forms and the hops between them, some of several atoms at once, from 4.5 Å into the Ru, where heights are negative, to 1.0 Å beyond the interface. The guest wasn't tried on the sites of the SiC or inside that, where it may lie lower. An optimiser of ours then relaxed on r²SCAN's forces the forms that might be lowest, and the forms and saddles of the lowest routes, aiming at 0.03 eV/Å, on 6 k-points and with a Gaussian smearing of 0.25 eV. Those runs had no spin. It passed by those of the host's hops that the potential, corrected by the case's DFT results, put about 0.3 eV or more under their route's top. Hops in which atoms pass from site to site in a ring round the cell were left out. Each relaxed hop was traced from end to end, in steps that move no atom by more than about 1 Å, so a short one may have no points but its ends and its top. No frequencies were calculated. Each energy is a single point on 31 k-points, with a search for lower electronic states, extrapolated from a smearing of 0.15 eV. There the program solves a few k-points and interpolates to the rest, and the search's trials take a coarser mesh. The other methods are such single points on r²SCAN's deciding structures, on 31 k-points, scaled to their own volume of Ru: PBEsol (390 eV, lengths × 0.9954) and RPBE (390 eV, lengths × 1.0116). Lengths, charges and moments are r²SCAN's. A route is a chain of hops that carries Si on without end, at least partly along the named direction, and its migration barrier is its highest point over that defect's lowest form. A guest and its vacancy or extra atom travel together, within about half the cell's width, so routes on which they part are left out. Each activation energy counts from the lowest state in its own cell, so where the interface binds the mover it can have a higher one than the crystal and still carry more. An activation energy adds the cost of forming that defect from the lowest state of Si in the same cell, with the host's atoms taken from or given to the perfect crystal.", "known_errors": "In random cases without a gap, a second search, twice as hard and on another potential, changed the easiest direction's value by 0.03 eV on average (2% of the mean value), and by over 0.1 eV in 4 of 32, and the other direction's by 0.02 eV on average (1% of the mean value), and by over 0.1 eV in 3 of 32. In tests, mostly of metals' grain boundaries, a new search in a cell of about twice the area changed the easiest direction's value by 0.15 eV on average (8% of the mean value), and by over 0.1 eV in 7 of 12, and the other direction's by 0.13 eV on average (6% of the mean value), and by over 0.1 eV in 3 of 11. One ordered boundary or interface at 0 K isn't a real one, which is more disordered and has many routes.", "lab_check": "This sort missed its lab check, of activation energies along wires' interfaces. Differences between liners or caps were off by 0.39 eV, or 128% of their measured size. Real liners and caps are often amorphous, and ours are crystals.", "clean_interface": {"method": "r²SCAN", "surface_cells_of_wire_and_partner": [4, 3], "angle_between_their_shortest_lattice_vectors_deg": 30.0, "wire_strain_percent": 0, "partner_principal_strains_percent": [1.4, 1.4], "wire_thickness_A": 14.8, "partner_thickness_A": 10.3, "wire_atoms_in_a_full_layer": 12, "wire_atoms_added_at_the_interface": 0, "wires_outer_layers": [{"atoms": 12, "spacing_from_the_partners_first_layer_A": 2.27}], "pairs_across_the_interface": {"Ru-C": {"shortest_A": 2.71}, "Ru-Si": {"shortest_A": 2.44, "within_3.08_A": {"pairs_per_nm2": 23.7, "mean_A": 2.65}}}, "work_of_separation_J_m2": 4.11, "work_of_parting_one_layer_within_the_wire_J_m2": 5.15, "found_by": "learned potentials' searches over translations and the number of the wire's atoms, with the lowest forms relaxed in r²SCAN. The orientation and termination were chosen, and the interface was kept sharp."}, "in_the_perfect_crystal": [{"defect": "Si on a site", "searched": {"PET-MAD": {"starts": 5, "forms": 1}, "r²SCAN": {"forms": 1}}, "forms": [{"form": "A", "Si": {"neighbours_A": {"Ru": [2.64, 2.64, 2.64, 2.64, 2.64, 2.64, 2.71, 2.71, 2.71, 2.71, 2.71, 2.72]}, "next_atom_beyond_those_A": 3.78, "Voronoi_volume_A3": 13.5, "from_the_nearest_Ru_site_A": 0.0, "Bader_charge_e": 0.35}, "over_the_lowest_form_eV": {"r²SCAN": 0.0}}], "lowest_form_over_the_lowest_state_of_Si_here_eV": {"r²SCAN": 0.0, "PBEsol": 0.0, "RPBE": 0.0}}, {"defect": "Si in place of Ru, with one Ru vacancy", "searched": {"PET-MAD": {"starts": 40, "forms": 11, "paths": 30}, "r²SCAN": {"forms": 4, "paths": 2, "further_tops_looked_at": 1}}, "forms": [{"form": "A", "Si": {"neighbours_A": {"Ru": [2.61, 2.61, 2.66, 2.66, 2.66, 2.66, 2.66, 2.7, 2.7, 2.73, 2.73]}, "next_atom_beyond_those_A": 3.77, "Voronoi_volume_A3": 14.5, "from_the_nearest_Ru_site_A": 0.02, "Bader_charge_e": 0.31}, "emptiest_Ru_site_before_it_was_emptied": {"neighbours_A": {"Ru": [2.64, 2.64, 2.64, 2.64, 2.64, 2.64, 2.7, 2.7, 2.7, 2.7, 2.7, 2.7]}, "next_atom_beyond_those_A": 3.78, "Voronoi_volume_A3": 13.5}, "nearest_atom_to_that_site_now_A": 2.6, "Si_to_that_A": 2.62, "over_the_lowest_form_eV": {"r²SCAN": 0.0}}, {"form": "B", "Si": {"neighbours_A": {"Ru": [2.63, 2.63, 2.63, 2.63, 2.64, 2.64, 2.66, 2.68, 2.73, 2.74, 2.75]}, "next_atom_beyond_those_A": 3.75, "Voronoi_volume_A3": 14.5, "from_the_nearest_Ru_site_A": 0.04, "Bader_charge_e": 0.3}, "emptiest_Ru_site_before_it_was_emptied": {"neighbours_A": {"Ru": [2.64, 2.64, 2.64, 2.64, 2.64, 2.64, 2.7, 2.7, 2.7, 2.7, 2.7, 2.7]}, "next_atom_beyond_those_A": 3.78, "Voronoi_volume_A3": 13.5}, "nearest_atom_to_that_site_now_A": 2.61, "Si_to_that_A": 2.71, "over_the_lowest_form_eV": {"r²SCAN": 0.09}}], "lowest_form_over_the_lowest_state_of_Si_here_eV": {"r²SCAN": 2.53, "PBEsol": 2.74, "RPBE": 2.38}, "main_hops": [{"hop": 1, "between_forms": ["A", "A"], "atoms_that_move_A": [["Si", 2.6]], "Si_at_the_top": {"neighbours_A": {"Ru": [2.37, 2.37, 2.37, 2.37]}, "next_atom_beyond_those_A": 2.99, "Voronoi_volume_A3": 16.8, "Bader_charge_e": 0.76}, "top_over_its_two_ends_eV": {"r²SCAN": [0.66, 0.66]}, "top_over_the_lowest_form_eV": {"r²SCAN": 0.66}}, {"hop": 2, "between_forms": ["A", "B"], "atoms_that_move_A": [["Ru", 2.58]], "Ru_at_the_top": {"neighbours_A": {"Si": [2.35], "Ru": [2.42, 2.5, 2.63, 2.79, 2.83]}, "next_atom_beyond_those_A": 3.06, "Voronoi_volume_A3": 17.2, "Bader_charge_e": -0.17}, "top_over_its_two_ends_eV": {"r²SCAN": [1.79, 1.7]}, "top_over_the_lowest_form_eV": {"r²SCAN": 1.79}}], "lowest_route_in_any_direction": {"hops_in_a_repeat": 6, "repeat_A": 4.26, "highest_hop": 2, "migration_barrier_eV": {"r²SCAN": 1.79, "PBEsol": 1.89, "RPBE": 1.64}}}, {"defect": "Si as an interstitial, or on a site beside an interstitial Ru atom", "not_calculated": "The learned potential put this defect's forms, and any routes that it found, over 1 eV above another's."}], "at_the_interface": [{"defect": "Si on a site", "searched": {"PET-OMAD": {"starts": 20, "forms": 4}, "r²SCAN": {"forms": 2}}, "forms": [{"form": "A", "Si": {"height_A": -1.31, "neighbours_A": {"Ru": [2.53, 2.53, 2.53, 2.56, 2.56, 2.56, 2.77, 2.77, 2.77], "C": [3.07], "Si": [3.1, 3.1, 3.1]}, "next_atom_beyond_those_A": 3.66, "Voronoi_volume_A3": 14.1, "from_the_nearest_Ru_site_A": 0.28, "Bader_charge_e": 0.46}, "over_the_lowest_form_eV": {"r²SCAN": 0.0}}], "lowest_form_over_the_lowest_state_of_Si_here_eV": {"r²SCAN": 0.0, "PBEsol": 0.0, "RPBE": 0.0}}, {"defect": "Si in place of Ru, with one Ru vacancy", "searched": {"PET-OMAD": {"starts": 88, "forms": 57, "paths": 145}, "r²SCAN": {"forms": 7, "paths": 5, "further_tops_looked_at": 1}}, "forms": [{"form": "A", "Si": {"height_A": -1.31, "neighbours_A": {"Ru": [2.44, 2.5, 2.51, 2.53, 2.56, 2.61, 2.7, 2.98], "Si": [2.68]}, "next_atom_beyond_those_A": 3.35, "Voronoi_volume_A3": 14.9, "from_the_nearest_Ru_site_A": 0.22, "Bader_charge_e": 0.37}, "emptiest_Ru_site_before_it_was_emptied": {"height_A": -1.17, "neighbours_A": {"Si": [2.44], "Ru": [2.56, 2.59, 2.61, 2.67, 2.69, 2.69, 2.72, 2.72, 2.75]}, "next_atom_beyond_those_A": 3.34, "Voronoi_volume_A3": 14.2}, "nearest_atom_to_that_site_now_A": 2.44, "Si_to_that_A": 2.79, "over_the_lowest_form_eV": {"r²SCAN": 0.0}}, {"form": "B", "Si": {"height_A": -1.29, "neighbours_A": {"Ru": [2.49, 2.51, 2.52, 2.65, 2.66, 2.7, 2.75, 2.77], "Si": [2.59]}, "next_atom_beyond_those_A": 3.38, "Voronoi_volume_A3": 15.3, "from_the_nearest_Ru_site_A": 0.13, "Bader_charge_e": 0.24}, "emptiest_Ru_site_before_it_was_emptied": {"height_A": -1.17, "neighbours_A": {"Si": [2.44], "Ru": [2.56, 2.59, 2.61, 2.67, 2.69, 2.69, 2.72, 2.72, 2.75]}, "next_atom_beyond_those_A": 3.34, "Voronoi_volume_A3": 14.2}, "nearest_atom_to_that_site_now_A": 2.41, "Si_to_that_A": 2.76, "over_the_lowest_form_eV": {"r²SCAN": 0.04}}, {"form": "C", "Si": {"height_A": -1.3, "neighbours_A": {"Ru": [2.45, 2.52, 2.53, 2.62, 2.63, 2.64, 2.7, 2.87], "Si": [2.6]}, "next_atom_beyond_those_A": 3.36, "Voronoi_volume_A3": 15.2, "from_the_nearest_Ru_site_A": 0.21, "Bader_charge_e": 0.25}, "emptiest_Ru_site_before_it_was_emptied": {"height_A": -1.17, "neighbours_A": {"Si": [2.44], "Ru": [2.56, 2.59, 2.61, 2.67, 2.69, 2.69, 2.72, 2.72, 2.75]}, "next_atom_beyond_those_A": 3.34, "Voronoi_volume_A3": 14.2}, "nearest_atom_to_that_site_now_A": 2.42, "Si_to_that_A": 2.87, "over_the_lowest_form_eV": {"r²SCAN": 0.09}}, {"form": "D", "Si": {"height_A": -1.23, "neighbours_A": {"Si": [2.53], "Ru": [2.54, 2.56, 2.57, 2.65, 2.71, 2.72, 2.76, 2.82]}, "next_atom_beyond_those_A": 3.41, "Voronoi_volume_A3": 15.8, "from_the_nearest_Ru_site_A": 0.07, "Bader_charge_e": 0.11}, "emptiest_Ru_site_before_it_was_emptied": {"height_A": -1.03, "neighbours_A": {"Ru": [2.67, 2.67, 2.67, 2.69, 2.69, 2.69, 2.75, 2.75, 2.75], "C": [2.71], "Si": [2.86, 2.86, 2.86]}, "next_atom_beyond_those_A": 3.83, "Voronoi_volume_A3": 14.3}, "nearest_atom_to_that_site_now_A": 2.64, "Si_to_that_A": 2.64, "over_the_lowest_form_eV": {"r²SCAN": 0.21}}, {"form": "E", "Si": {"height_A": -1.27, "neighbours_A": {"Ru": [2.54, 2.55, 2.55, 2.57, 2.58, 2.62, 2.8, 2.81], "Si": [2.95, 3.11, 3.11], "C": [3.06]}, "next_atom_beyond_those_A": 3.63, "Voronoi_volume_A3": 15.3, "from_the_nearest_Ru_site_A": 0.25, "Bader_charge_e": 0.29}, "emptiest_Ru_site_before_it_was_emptied": {"height_A": -1.17, "neighbours_A": {"Si": [2.44], "Ru": [2.56, 2.59, 2.61, 2.67, 2.69, 2.69, 2.72, 2.72, 2.75]}, "next_atom_beyond_those_A": 3.34, "Voronoi_volume_A3": 14.2}, "nearest_atom_to_that_site_now_A": 2.55, "Si_to_that_A": 2.6, "over_the_lowest_form_eV": {"r²SCAN": 0.47}}], "lowest_form_over_the_lowest_state_of_Si_here_eV": {"r²SCAN": 1.8, "PBEsol": 1.78, "RPBE": 1.73}, "main_hops": [{"hop": 1, "between_forms": ["E", "D"], "atoms_that_move_A": [["Si", 2.57]], "Si_at_the_top": {"height_A": -1.22, "neighbours_A": {"Ru": [2.35, 2.36, 2.48, 2.7, 2.92], "Si": [2.49]}, "next_atom_beyond_those_A": 3.17, "Voronoi_volume_A3": 17.4, "Bader_charge_e": 0.36}, "top_over_its_two_ends_eV": {"r²SCAN": [0.3, 0.57]}, "top_over_the_lowest_form_eV": {"r²SCAN": 0.78}}, {"hop": 2, "between_forms": ["B", "D"], "atoms_that_move_A": [["Ru", 2.77]], "Ru_at_the_top": {"height_A": -0.98, "neighbours_A": {"Si": [2.29, 2.44, 2.94], "Ru": [2.64, 2.7, 2.79, 2.81]}, "next_atom_beyond_those_A": 3.05, "Voronoi_volume_A3": 17.6, "Bader_charge_e": -0.47}, "top_over_its_two_ends_eV": {"r²SCAN": [1.26, 1.08]}, "top_over_the_lowest_form_eV": {"r²SCAN": 1.29}}], "lowest_route_along_[2-1-10]": {"hops_in_a_repeat": 8, "repeat_A": {"[2-1-10]": 5.41, "[01-10]": 0.0}, "highest_hop": 2, "migration_barrier_eV": {"r²SCAN": 1.29, "PBEsol": 1.37, "RPBE": 1.15}}, "lowest_route_along_[01-10]": {"hops_in_a_repeat": 8, "repeat_A": {"[2-1-10]": 2.7, "[01-10]": 4.68}, "highest_hop": 2, "migration_barrier_eV": {"r²SCAN": 1.29, "PBEsol": 1.37, "RPBE": 1.15}}}, {"defect": "Si as an interstitial, or on a site beside an interstitial Ru atom", "searched": {"PET-OMAD": {"starts": 120, "forms": 46, "paths": 732}, "r²SCAN": {"forms": 6, "paths": 7, "further_tops_looked_at": 26}}, "forms": [{"form": "A", "Si": {"height_A": 0.26, "neighbours_A": {"C": [1.75], "Ru": [2.18, 2.24, 2.32], "Si": [2.29, 2.32, 2.35]}, "next_atom_beyond_those_A": 3.26, "Voronoi_volume_A3": 10.8, "from_the_nearest_Ru_site_A": 1.97, "Bader_charge_e": 1.68}, "host_atoms_well_off_their_sites": 1, "over_the_lowest_form_eV": {"r²SCAN": 0.0}}, {"form": "B", "Si": {"height_A": -1.42, "neighbours_A": {"Ru": [2.19, 2.27, 2.35, 2.37, 2.61, 2.61, 2.7]}, "next_atom_beyond_those_A": 2.8, "Voronoi_volume_A3": 12.8, "from_the_nearest_Ru_site_A": 0.57, "Bader_charge_e": 1.07}, "Ru_atom_farthest_off_a_site": {"height_A": -0.13, "neighbours_A": {"C": [2.06], "Si": [2.19, 2.27, 2.39, 2.51], "Ru": [2.31, 2.37]}, "next_atom_beyond_those_A": 2.98, "Voronoi_volume_A3": 11.9, "from_the_nearest_Ru_site_A": 1.64}, "Si_to_that_A": 2.19, "host_atoms_well_off_their_sites": 1, "over_the_lowest_form_eV": {"r²SCAN": 0.7}}, {"form": "C", "Si": {"height_A": -1.6, "neighbours_A": {"Ru": [2.22, 2.23, 2.24, 2.34, 2.47, 2.5, 2.51]}, "next_atom_beyond_those_A": 3.08, "Voronoi_volume_A3": 11.9, "from_the_nearest_Ru_site_A": 1.37, "Bader_charge_e": 1.23}, "host_atoms_well_off_their_sites": 2, "over_the_lowest_form_eV": {"r²SCAN": 1.29}}], "lowest_form_over_the_lowest_state_of_Si_here_eV": {"r²SCAN": 2.37, "PBEsol": 2.4, "RPBE": 2.16}, "main_hops": [{"hop": 1, "between_forms": ["C", "B"], "atoms_that_move_A": [["Si", 1.22], ["Ru", 0.95]], "Si_at_the_top": {"height_A": -1.6, "neighbours_A": {"Ru": [2.22, 2.23, 2.24, 2.34, 2.47, 2.5, 2.51]}, "next_atom_beyond_those_A": 3.08, "Voronoi_volume_A3": 11.9, "Bader_charge_e": 1.23}, "top": "Its higher end, as no barrier was found between the two.", "top_over_its_two_ends_eV": {"r²SCAN": [0.0, 0.59]}, "top_over_the_lowest_form_eV": {"r²SCAN": 1.29}}, {"hop": 2, "between_forms": ["C", "B"], "atoms_that_move_A": [["Si", 0.98], ["Ru", 0.81]], "Si_at_the_top": {"height_A": -1.6, "neighbours_A": {"Ru": [2.22, 2.23, 2.24, 2.34, 2.47, 2.5, 2.51]}, "next_atom_beyond_those_A": 3.08, "Voronoi_volume_A3": 11.9, "Bader_charge_e": 1.23}, "top": "Its higher end, as no barrier was found between the two.", "top_over_its_two_ends_eV": {"r²SCAN": [0.0, 0.59]}, "top_over_the_lowest_form_eV": {"r²SCAN": 1.29}}], "lowest_route_along_[2-1-10]": {"hops_in_a_repeat": 5, "repeat_A": {"[2-1-10]": 2.7, "[01-10]": 4.68}, "highest_hop": 2, "migration_barrier_eV": {"r²SCAN": 1.29, "PBEsol": 1.33, "RPBE": 1.26}}, "lowest_route_along_[01-10]": {"hops_in_a_repeat": 5, "repeat_A": {"[2-1-10]": 2.7, "[01-10]": 4.68}, "highest_hop": 2, "migration_barrier_eV": {"r²SCAN": 1.29, "PBEsol": 1.33, "RPBE": 1.26}}}], "result": {"in the perfect crystal": {"carried_in_r²SCAN_by": "Si in place of Ru, with one Ru vacancy", "activation_energy_eV": {"r²SCAN": 4.32, "PBEsol": 4.62, "RPBE": 4.01}}, "along [2-1-10]": {"carried_in_r²SCAN_by": "Si in place of Ru, with one Ru vacancy", "activation_energy_eV": {"r²SCAN": 3.09, "PBEsol": 3.15, "RPBE": 2.88}}, "along [01-10]": {"carried_in_r²SCAN_by": "Si in place of Ru, with one Ru vacancy", "activation_energy_eV": {"r²SCAN": 3.09, "PBEsol": 3.15, "RPBE": 2.88}}, "segregation_energy_eV_negative_if_bound": {"r²SCAN": -0.53, "PBEsol": -0.4, "RPBE": -0.5}, "easiest_top_over_the_lowest_state_in_the_perfect_crystal_eV": {"r²SCAN": 2.56, "PBEsol": 2.75, "RPBE": 2.38}, "easiest_direction_less_the_perfect_crystal_eV": {"r²SCAN": -1.23, "PBEsol": -1.47, "RPBE": -1.13}, "agreement": "The methods agree on the sign. In r²SCAN, PBEsol and RPBE the activation energy is lower along the interface. They span 0.34 eV, or 23% of the largest.", "with_the_segregation_energy_counted": {"about": "That difference plus the segregation energy is the change in the activation energy of the flux of Si, while it's dilute and in equilibrium with the perfect crystal. A strongly bound one soon fills its sites, and then gains less.", "easiest_direction_less_the_perfect_crystal_eV": {"r²SCAN": -1.76, "PBEsol": -1.87, "RPBE": -1.63}, "agreement": "The methods agree on the sign. In r²SCAN, PBEsol and RPBE that flux has a lower activation energy along the interface. They span 0.24 eV, or 13% of the largest."}, "log10_rates": {"about": "The common logarithm of (kT/h) exp(−E/kT), per second, with that activation energy as E. The prefactor is assumed, and entropies and correlation are left out, so it may be off by a few powers of ten.", "at_100_C": {"easiest direction": {"r²SCAN": -28.8, "PBEsol": -29.7, "RPBE": -26.0, "spread": 3.7}, "perfect crystal": {"r²SCAN": -45.5, "PBEsol": -49.5, "RPBE": -41.3, "spread": 8.2}}, "at_400_C": {"easiest direction": {"r²SCAN": -10.0, "PBEsol": -10.4, "RPBE": -8.4, "spread": 2.0}, "perfect crystal": {"r²SCAN": -19.2, "PBEsol": -21.4, "RPBE": -16.9, "spread": 4.5}}}}, "structures": {"of": "Si in place of Ru, with one Ru vacancy, at the interface, relaxed in r²SCAN", "cell_A": [[8.1126, 4.6838, 0.0], [-8.1126, 4.6838, 0.0], [0.0, 0.0, 25.0647]], "interface_at_z_A": 12.53, "symbols": "Si Si Si C C C Si Si Si C C C Si Si Si C C C Ru Ru Ru Ru Ru Ru Ru Ru Ru Ru Ru Ru Si Si Si C C C Si Si Si C C C Si Si Si C C C Si Si Si C C C Si Si Si C C C Si Si Si C C C Si Si Si C C C Si Si Si C C C Si Si Si C C C Ru Ru Ru Ru Ru Ru Ru Ru Ru Ru Ru Ru Ru Ru Ru Ru Ru Ru Ru Ru Ru Ru Ru Ru Ru Ru Ru Ru Ru Ru Ru Ru Ru Ru Ru Ru Ru Ru Ru Ru Ru Ru Ru Ru Ru Ru Ru Ru Ru Ru Ru Ru Ru Ru Ru Ru Ru Ru Ru Ru Ru Ru Ru Ru Ru Ru Ru Ru Ru Ru Si", "lowest_form_A": [[2.74, 1.61, 21.24], [0.05, 0.05, 21.24], [0.04, 3.16, 21.24], [-1.76, 3.17, 21.89], [0.94, 1.61, 21.71], [3.65, 0.05, 21.92], [0.03, 6.3, 21.24], [-2.66, 4.74, 21.24], [-2.66, 7.84, 21.24], [-4.46, 7.85, 21.89], [-1.76, 6.29, 21.71], [0.94, 4.73, 21.92], [5.44, 6.3, 21.24], [2.75, 4.74, 21.24], [2.75, 7.84, 21.24], [0.94, 7.85, 21.89], [3.65, 6.29, 21.71], [6.35, 4.73, 21.92], [-0.41, 3.94, 23.75], [0.94, 1.61, 23.8], [3.64, 1.61, 23.75], [2.3, 3.95, 23.75], [-3.11, 8.63, 23.75], [-1.76, 6.29, 23.8], [0.94, 6.29, 23.75], [-0.4, 8.64, 23.75], [2.3, 8.63, 23.75], [3.65, 6.29, 23.8], [6.34, 6.29, 23.75], [5.0, 8.64, 23.75], [2.81, 1.62, 13.66], [-2.66, 4.78, 13.62], [0.04, 3.19, 13.73], [-1.77, 3.21, 14.26], [0.96, 1.59, 14.23], [3.68, 0.05, 14.32], [3.66, 0.05, 16.2], [-1.77, 3.19, 16.18], [0.95, 1.61, 16.18], [-0.85, 1.63, 16.8], [1.85, 0.07, 16.82], [1.84, 3.16, 16.82], [1.84, 3.17, 18.72], [-0.85, 1.62, 18.71], [1.85, 0.06, 18.71], [0.03, 0.04, 19.32], [0.04, 3.19, 19.33], [2.77, 1.61, 19.33], [0.12, 6.33, 13.67], [-5.39, 9.37, 13.65], [-2.7, 7.94, 13.66], [-4.47, 7.86, 14.37], [-1.74, 6.35, 14.21], [0.93, 4.73, 14.34], [0.94, 4.74, 16.22], [-4.46, 7.86, 16.22], [-1.76, 6.31, 16.17], [-3.54, 6.3, 16.81], [-0.87, 4.75, 16.8], [-0.86, 7.86, 16.83], [-0.86, 7.85, 18.72], [-3.55, 6.3, 18.71], [-0.87, 4.74, 18.71], [-2.67, 4.72, 19.33], [-2.67, 7.88, 19.33], [0.06, 6.29, 19.33], [5.49, 6.28, 13.63], [0.0, 9.36, 13.66], [2.72, 7.91, 13.64], [0.96, 7.87, 14.38], [3.64, 6.3, 14.2], [6.35, 4.76, 14.38], [6.35, 4.74, 16.23], [0.95, 7.86, 16.23], [3.65, 6.3, 16.16], [1.86, 6.3, 16.82], [4.54, 4.75, 16.83], [4.55, 7.85, 16.8], [4.55, 7.85, 18.71], [1.86, 6.29, 18.71], [4.54, 4.74, 18.72], [2.74, 4.72, 19.33], [2.74, 7.87, 19.33], [5.47, 6.3, 19.33], [0.94, 0.03, 0.77], [-0.42, 2.39, 0.77], [2.3, 2.39, 0.77], [3.65, 0.04, 0.77], [-0.41, 3.94, 2.91], [0.94, 1.6, 2.92], [3.64, 1.6, 2.9], [2.29, 3.94, 2.9], [-0.42, 2.38, 5.06], [0.94, 0.03, 5.04], [3.64, 0.03, 5.07], [2.3, 2.38, 5.05], [0.94, 1.61, 7.19], [-0.43, 3.93, 7.2], [2.31, 3.92, 7.17], [3.64, 1.6, 7.2], [-0.41, 2.38, 9.32], [0.92, 0.06, 9.27], [3.65, 0.01, 9.3], [2.25, 2.36, 9.32], [0.77, 1.89, 11.79], [2.38, 3.99, 11.36], [3.54, 1.57, 11.36], [-1.76, 4.72, 0.76], [-3.12, 7.07, 0.77], [-0.4, 7.08, 0.77], [0.94, 4.72, 0.78], [-3.11, 8.62, 2.9], [-1.76, 6.28, 2.92], [0.94, 6.28, 2.9], [-0.41, 8.63, 2.9], [-3.12, 7.06, 5.06], [-1.76, 4.71, 5.04], [0.94, 4.72, 5.07], [-0.41, 7.06, 5.05], [-1.76, 6.26, 7.2], [-3.12, 8.6, 7.21], [-0.41, 8.6, 7.2], [0.94, 6.3, 7.18], [-3.09, 7.0, 9.35], [-1.81, 4.71, 9.31], [0.97, 4.72, 9.25], [-0.44, 7.02, 9.33], [-1.82, 6.16, 11.69], [-3.08, 8.57, 11.35], [-0.36, 8.68, 11.37], [0.91, 6.28, 11.38], [3.65, 4.72, 0.77], [2.28, 7.07, 0.77], [5.01, 7.08, 0.77], [6.35, 4.73, 0.78], [2.3, 8.63, 2.9], [3.65, 6.29, 2.91], [6.35, 6.28, 2.9], [5.0, 8.63, 2.91], [2.29, 7.06, 5.06], [3.65, 4.71, 5.04], [6.35, 4.71, 5.07], [5.0, 7.06, 5.06], [3.65, 6.28, 7.2], [2.29, 8.63, 7.19], [5.0, 8.61, 7.19], [6.34, 6.28, 7.18], [2.31, 7.06, 9.33], [3.65, 4.72, 9.3], [6.36, 4.69, 9.28], [4.98, 7.08, 9.33], [3.63, 6.29, 11.48], [2.28, 8.62, 11.35], [6.28, 6.2, 11.34], [-0.31, 4.08, 11.22]], "top_of_the_easiest_route_A": [[2.74, 1.61, 21.24], [0.05, 0.05, 21.24], [0.04, 3.16, 21.24], [-1.76, 3.17, 21.89], [0.94, 1.61, 21.71], [3.65, 0.05, 21.92], [0.03, 6.3, 21.24], [-2.66, 4.74, 21.24], [-2.66, 7.84, 21.24], [-4.46, 7.85, 21.89], [-1.76, 6.29, 21.71], [0.94, 4.73, 21.92], [5.44, 6.3, 21.24], [2.75, 4.74, 21.24], [2.75, 7.84, 21.24], [0.94, 7.85, 21.89], [3.65, 6.29, 21.71], [6.35, 4.73, 21.92], [-0.41, 3.94, 23.75], [0.94, 1.61, 23.8], [3.64, 1.61, 23.75], [2.3, 3.95, 23.75], [-3.11, 8.63, 23.75], [-1.76, 6.29, 23.8], [0.94, 6.29, 23.75], [-0.4, 8.64, 23.75], [2.3, 8.63, 23.75], [3.65, 6.29, 23.8], [6.34, 6.29, 23.75], [5.0, 8.64, 23.75], [2.78, 1.63, 13.64], [-2.7, 4.71, 13.68], [0.09, 3.19, 13.72], [-1.72, 3.2, 14.32], [0.96, 1.59, 14.27], [3.65, 0.08, 14.37], [3.66, 0.07, 16.23], [-1.74, 3.19, 16.21], [0.96, 1.61, 16.19], [-0.84, 1.63, 16.83], [1.85, 0.07, 16.84], [1.85, 3.18, 16.82], [1.85, 3.17, 18.72], [-0.85, 1.62, 18.72], [1.85, 0.06, 18.73], [0.04, 0.04, 19.34], [0.04, 3.2, 19.33], [2.77, 1.62, 19.33], [0.11, 6.33, 13.67], [-5.38, 9.43, 13.58], [-2.67, 7.94, 13.66], [-4.47, 7.9, 14.3], [-1.75, 6.32, 14.2], [0.97, 4.75, 14.34], [0.97, 4.75, 16.22], [-4.46, 7.88, 16.19], [-1.75, 6.31, 16.17], [-3.54, 6.32, 16.81], [-0.85, 4.76, 16.81], [-0.86, 7.86, 16.83], [-0.86, 7.85, 18.72], [-3.55, 6.31, 18.71], [-0.86, 4.75, 18.71], [-2.67, 4.73, 19.32], [-2.66, 7.88, 19.33], [0.07, 6.3, 19.33], [5.54, 6.3, 13.64], [0.03, 9.39, 13.65], [2.73, 7.94, 13.66], [0.96, 7.87, 14.37], [3.68, 6.33, 14.19], [6.37, 4.75, 14.38], [6.36, 4.75, 16.23], [0.96, 7.87, 16.23], [3.66, 6.31, 16.16], [1.88, 6.31, 16.82], [4.55, 4.76, 16.82], [4.56, 7.86, 16.81], [4.56, 7.85, 18.71], [1.86, 6.3, 18.72], [4.55, 4.75, 18.71], [2.74, 4.72, 19.33], [2.75, 7.88, 19.33], [5.47, 6.3, 19.33], [0.94, 0.03, 0.77], [-0.42, 2.39, 0.77], [2.3, 2.39, 0.77], [3.64, 0.04, 0.78], [-0.42, 3.94, 2.9], [0.94, 1.6, 2.92], [3.64, 1.6, 2.9], [2.29, 3.94, 2.9], [-0.43, 2.38, 5.05], [0.93, 0.02, 5.04], [3.63, 0.02, 5.06], [2.29, 2.37, 5.05], [0.93, 1.58, 7.16], [-0.43, 3.94, 7.19], [2.28, 3.93, 7.17], [3.65, 1.58, 7.17], [-0.35, 2.38, 9.27], [0.9, 0.05, 9.28], [3.6, 0.0, 9.3], [2.26, 2.37, 9.22], [1.19, 2.96, 11.55], [3.51, 1.6, 11.31], [-1.76, 4.71, 0.77], [-3.13, 7.07, 0.77], [-0.4, 7.08, 0.77], [0.94, 4.72, 0.77], [-3.12, 8.62, 2.9], [-1.77, 6.28, 2.92], [0.93, 6.28, 2.89], [-0.42, 8.62, 2.9], [-3.12, 7.07, 5.05], [-1.78, 4.71, 5.04], [0.93, 4.71, 5.07], [-0.42, 7.06, 5.04], [-1.77, 6.29, 7.18], [-3.14, 8.62, 7.21], [-0.42, 8.59, 7.21], [0.94, 6.27, 7.19], [-3.11, 7.08, 9.32], [-1.85, 4.74, 9.25], [0.95, 4.6, 9.31], [-0.42, 6.99, 9.32], [-1.85, 6.36, 11.57], [-3.08, 8.66, 11.36], [-0.41, 8.6, 11.37], [0.89, 6.13, 11.38], [3.65, 4.72, 0.77], [2.28, 7.07, 0.77], [5.0, 7.07, 0.77], [6.35, 4.73, 0.78], [2.29, 8.62, 2.9], [3.64, 6.28, 2.92], [6.34, 6.28, 2.9], [4.99, 8.62, 2.9], [2.28, 7.05, 5.05], [3.64, 4.71, 5.04], [6.34, 4.71, 5.07], [4.99, 7.05, 5.04], [3.63, 6.26, 7.23], [2.27, 8.6, 7.2], [4.96, 8.58, 7.18], [6.34, 6.27, 7.19], [2.29, 7.0, 9.35], [3.59, 4.7, 9.33], [6.37, 4.7, 9.32], [4.98, 7.04, 9.34], [3.65, 6.29, 11.64], [2.24, 8.55, 11.36], [4.9, 8.65, 11.4], [6.4, 6.29, 11.37], [-0.77, 4.11, 11.26]]}, "run_times": ["search for forms and paths on the learned potential PET-OMAD, 16 runs (155 to 157 atoms): 2 to 584 s each on 8 vCPUs (AMD EPYC, Intel Xeon).", "search for forms and paths on the learned potential PET-OMAD, 2 runs (155 to 157 atoms): 462 to 3,302 s each on 16 vCPUs (AMD EPYC).", "force constants on the learned potential PET-OMAD, from which DFT's optimiser starts, 12 runs (155 to 157 atoms): 27 to 102 s each on 8 vCPUs (AMD EPYC, Intel Xeon).", "r²SCAN relaxations of forms, paths and saddles in the DFT code, 19 runs (155 to 157 atoms): 11 to 166 s each on one H100.", "r²SCAN single point, with a search for lower electronic states, in the DFT code, 11 runs (155 to 157 atoms): 43 to 57 s each on one H100.", "PBEsol stresses of the perfect crystal, for its lattice, in the DFT code (2 atoms): 13 s on 16 vCPUs (AMD EPYC).", "PBEsol single point, with a search for lower electronic states, in the DFT code, 6 runs (155 to 157 atoms): 22 to 30 s each on one H100.", "RPBE stresses of the perfect crystal, for its lattice, in the DFT code (2 atoms): 13 s on 16 vCPUs (AMD EPYC).", "RPBE single point, with a search for lower electronic states, in the DFT code, 6 runs (155 to 157 atoms): 23 to 38 s each on one H100.", "r²SCAN single point, with a search for lower electronic states, in the DFT code (156 atoms): 41 s on one H200.", "PBEsol single point, with a search for lower electronic states, in the DFT code (156 atoms): 254 s on 16 vCPUs (AMD EPYC).", "RPBE single point, with a search for lower electronic states, in the DFT code (156 atoms): 266 s on 16 vCPUs (AMD EPYC).", "search for forms and paths on the learned potential PET-MAD, 6 runs (95 to 97 atoms): 2 to 2,188 s each on 8 vCPUs (AMD EPYC, Intel Xeon).", "r²SCAN relaxations of forms, paths and saddles in the DFT code, 6 runs (95 to 96 atoms): 190 to 654 s each on 8 vCPUs (AMD EPYC 9755, Intel Xeon 6975P-C).", "r²SCAN single point, with a search for lower electronic states, in the DFT code, 6 runs (95 to 96 atoms): 676 to 1,198 s each on 8 vCPUs (AMD EPYC, AMD EPYC 9755, Intel Xeon 6975P-C).", "PBEsol single point, with a search for lower electronic states, in the DFT code, 4 runs (95 to 96 atoms): 264 to 547 s each on 8 vCPUs (AMD EPYC, AMD EPYC 9755).", "RPBE single point, with a search for lower electronic states, in the DFT code, 4 runs (95 to 96 atoms): 291 to 648 s each on 8 vCPUs (AMD EPYC, AMD EPYC 9755)."]}